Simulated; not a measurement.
{"material": "P6₃/mmc Mo₂GaC(0001) on P4₂/nmc ZrO₂(001)", "family": "metals on semiconductors and insulators", "design": {"substrate": "ZrO2 P4_2/nmc", "film": "Mo2GaC", "fit": 1}, "method": "One abrupt interface between two stoichiometric slabs in vacuum, at 0 K, with the film strained to the substrate. Indices are on the axes of each space group's standard setting. Each crystal was relaxed beforehand in r²SCAN+rVV10 in VASP. The learned potential PET-MAD ranked its faces and endings, and with D3 chose the arrangement, and but for magnetic metals and some other magnets set the film's thinning and inner displacements and each slab's far face, which DFT holds as they are. r²SCAN+rVV10 in our DFT code (PAW, 480 eV, dipole correction) relaxed up to 6 Å on each side of the interface, and the same atoms of each slab alone, for up to three pairs of endings. The values are those of the pair with the highest work of separation less the cost of its two cuts, which is the potential's less what the bare slabs gain in DFT. Band edges are those of the unstrained bulk crystals in HSE06, plus any spin–orbit shift from r²SCAN in VASP, lined up by the atoms' potentials in each slab's middle, and followed to the interface along any field there.", "check_against_measurements": {"summary": "The barriers were compared with published measurements on 249 pairs, whatever face was measured and with a pair's two barriers related by its measured gap, and were 0.45 eV off for electrons and 0.53 for holes (root mean square), with the largest misses on wide gaps. Their differences between two substrates under one metal beat predicting none, though for electrons only narrowly without the gaps of over 5 eV, but those between two metals on one substrate didn't: they were 0.44 eV off against 0.38, though 70% of those measured at 0.2 eV or more had the right sign. The works were compared with those of 62 pairs, mostly from liquid drops on ceramics or glass and then raised by 28% (the median by which the solid metals' calculated surface energies exceed their liquids' measured surface tensions), and were 0.76 J/m² too high on average, most of all on nitrides, SiC and diamond, and their differences were worse than predicting none (1.04 against 0.54 J/m²). The dipole is unchecked. Where two metals' barriers were calculated to differ by 0.65 eV or more, the measured difference was typically a third of that, so a ranking of metals is the calculation's, and may not hold in real contacts. The 25 electron barriers that were calculated at 0.6 eV or less, with 1.5 eV or more for holes, were 0.5 eV too low on average. About a fifth of the library was added after this comparison: most of its magnets, ordered alloys and semimetals, every crystal of over 24 atoms, and those with Pr, Nd or a noble gas. Eleven electron barriers with those metals, seven of them Cr's, were then 0.77 eV off, or 0.43 without Cr on BN, which was 2.2 eV too low. Three more were stopped unfinished.", "properties": {"electron barrier": {"bar": "missed, with an error in a change of substrate of 0.63 eV, against a bar of 0.40 and 1.31 for predicting no change", "least_change_taken_as_resolved": "0.65 eV"}, "hole barrier": {"bar": "missed, with an error in a change of substrate of 0.80 eV, against a bar of 0.40 and 1.71 for predicting no change", "least_change_taken_as_resolved": "0.8 eV"}}, "failed": {"a barrier's change between two metals on one substrate": "an error of 0.44 eV, against a bar of 0.40 and 0.38 for predicting no change", "work of separation": "an error in a change of 1.04 J/m², against a bar of 0.45 and 0.54 for predicting no change"}}, "known_limit": "Against measurements of liquid metals on crystals with a gap, this method's works of separation did worse than predicting no change. They are those of ideal, clean faces, and can be many times the measured ones, above all on diamond, SiC and nitrides.", "warnings": ["Nothing tests how far the two crystals would react in time, or whether this interface could be grown. Other faces, endings or oxygen contents can give very different values."], "substrate": {"formula": "ZrO2", "space_group": "P4_2/nmc", "lattice_lengths_A": [3.596, 3.596, 5.201], "face": "(001)", "cells_in_the_ending": 1, "outer_planes_before_relaxing": "O, Zr at 1.0 Å, O at 2.1 Å, O at 2.6 Å", "on_the_relaxed_bare_face": "each element's outermost atom lies at a depth of 0.0 Å for O and 0.9 Å for Zr", "hse06_gap_eV": 5.69, "r2scan_rvv10_gap_without_spin_orbit_coupling_eV": 4.58, "spin_orbit_coupling_included": true, "bare_ionisation_energy_eV": 8.9, "bare_electron_affinity_eV": 3.21}, "film": {"formula": "Mo2GaC", "space_group": "P6_3/mmc", "lattice_lengths_A": [3.046, 3.046, 13.104], "face": "(0001)", "cells_in_the_ending": 1, "outer_planes_before_relaxing": "Mo, C at 1.2 Å, Mo at 2.3 Å", "on_the_relaxed_bare_face": "each element's outermost atom lies at a depth of 0.0 Å for Mo, 1.1 Å for C and 4.5 Å for Ga", "note": "The lattice lengths are the unstrained crystal's, and the bare levels the strained film's.", "bare_work_function_eV": 4.81}, "fit": "5 cells of Mo₂GaC(0001) on 3 of ZrO₂(001), with [1-100] along [110], in 38.8 Å² and 103 atoms; the film is strained by +0.2% and −3.6% in the plane and +2.4% along its normal", "values": {"electron_barrier_eV": 1.35, "hole_barrier_eV": 4.34, "work_of_separation_J_per_m2": 2.33, "shortest_distance_across_A": 2.01, "interface_dipole_eV": 0.26}, "standard_errors": {}, "definitions": {"electron_barrier_eV": "The substrate's conduction edge less the Fermi level.", "hole_barrier_eV": "The Fermi level less the substrate's valence edge.", "work_of_separation_J_per_m2": "The energy to part the interface into two relaxed slabs, with the film still strained.", "shortest_distance_across_A": "The shortest distance between an atom of the substrate and one of the film.", "interface_dipole_eV": "How far joining raises the film's levels against the substrate's, from where a common vacuum level puts them."}, "search": ["the learned potential PET-MAD, with D3's dispersion, relaxed 32 placings of 2 pairs of endings, and has a work of separation of 2.82 J/m² for this one", "ZrO₂ ends, before relaxing and in one cell of its face, in O, Zr at 1.0 Å, O at 2.1 Å, O at 2.6 Å", "Mo₂GaC ends, before relaxing and in one cell of its face, in Mo, C at 1.2 Å, Mo at 2.3 Å"], "other_endings": ["in the same DFT with Mo₂GaC ending in Ga, Mo at 2.1 Å, which ranks 0.48 J/m² behind: electron barrier 0.73 eV, hole barrier 4.96 eV, dipole +0.76 eV and work of separation 1.82 J/m², with a bare work function of 4.70 eV for Mo₂GaC and Ga–O nearest across (its joined cell's furthest atom, of O, moved 0.59 Å)"], "bonding": "shortest distance across 2.01 Å (Mo–O, the film's atom first); contacts within 1.17 times their covalent radii and 0.7 Å of both atoms' shortest: Mo–O 12.9 per nm² at 2.01–2.29 Å", "structure": {"cell_A": [[3.596, 3.596, 0.0], [-7.192, 3.596, 0.0], [0.0, 0.0, 44.8]], "symbols": "O Zr O O Zr O O Zr O O Zr O O Zr O O Zr O O Zr O O Zr O O Zr O O Zr O O Zr O O Zr O O Zr O O Zr O O Zr O O Zr O O Zr O O Zr O O Zr O O Zr O O Zr O Ga Mo C Mo Ga Mo C Mo Ga Mo C Mo Ga Mo C Mo Ga Mo C Mo Ga Mo C Mo Ga Mo C Mo Ga Mo C Mo Ga Mo C Mo Ga Mo C Mo", "substrate_atoms": 63, "positions_from_the_learned_potential_A": [[-1.82, 3.6, 7.11], [-1.81, 5.4, 8.06], [-3.61, 5.4, 9.0], [-1.81, 3.6, 9.73], [-3.61, 3.6, 10.7], [-3.6, 5.4, 11.7], [-1.8, 3.6, 12.31], [-1.8, 5.39, 13.32], [-3.6, 5.39, 14.36], [-1.8, 3.6, 14.88], [-3.6, 3.6, 15.92], [-3.6, 5.39, 16.96], [-1.8, 3.6, 17.48], [-1.8, 5.39, 18.52], [-3.6, 5.38, 19.56], [-1.79, 3.62, 20.06], [-3.57, 3.63, 21.05], [-3.87, 5.38, 22.1], [-1.86, 3.66, 22.62], [-1.78, 5.37, 23.69], [-3.58, 5.55, 24.56], [-5.41, 3.6, 7.11], [1.78, 1.8, 8.06], [-0.02, 1.81, 9.0], [-5.41, 3.6, 9.73], [3.58, 3.6, 10.7], [-0.01, 1.8, 11.7], [-5.4, 3.6, 12.31], [-5.39, 5.39, 13.32], [0.0, 1.8, 14.36], [-5.39, 3.6, 14.88], [0.0, 0.0, 15.92], [0.0, 1.8, 16.96], [-5.39, 3.6, 17.48], [-5.39, 5.39, 18.52], [0.01, 1.81, 19.62], [-5.42, 3.58, 20.12], [0.01, 0.02, 21.15], [-0.16, 1.8, 22.25], [-5.67, 3.6, 22.8], [1.74, 1.8, 23.72], [-0.32, 1.53, 25.04], [1.78, 3.6, 7.11], [-1.81, 1.8, 8.06], [-3.61, 1.81, 9.0], [1.78, 3.6, 9.73], [-0.02, 3.6, 10.7], [-0.01, 5.4, 11.7], [1.8, 3.6, 12.31], [-1.8, 1.8, 13.32], [0.0, 5.39, 14.36], [1.8, 3.6, 14.88], [0.0, 3.6, 15.92], [0.0, 5.39, 16.96], [1.8, 3.6, 17.48], [-1.8, 1.8, 18.52], [-3.59, 1.82, 19.56], [1.79, 3.61, 20.16], [-0.02, 3.59, 21.13], [-3.66, 1.83, 22.12], [1.54, 3.62, 22.87], [-1.96, 1.89, 23.69], [-3.71, 2.65, 24.45], [-3.6, 7.11, 37.69], [1.92, 3.98, 35.57], [-4.79, 5.91, 34.38], [-3.57, 7.12, 33.16], [1.96, 4.02, 31.03], [-3.55, 7.1, 28.93], [-4.82, 5.93, 27.72], [1.96, 4.02, 26.52], [-2.16, 2.07, 37.69], [-3.84, 2.54, 35.57], [0.25, 4.48, 34.38], [-2.14, 2.09, 33.16], [-3.8, 2.58, 31.03], [-2.17, 2.11, 28.9], [0.24, 4.47, 27.63], [-3.79, 2.51, 26.42], [0.71, 2.79, 37.69], [-0.96, 3.26, 35.57], [-0.47, 1.6, 34.38], [0.74, 2.81, 33.16], [-0.92, 3.3, 31.03], [0.73, 2.83, 28.95], [-0.51, 1.63, 27.77], [-0.9, 3.2, 26.42], [-4.32, 4.23, 37.69], [-6.0, 4.7, 35.57], [-5.51, 3.04, 34.38], [-4.29, 4.25, 33.16], [-5.95, 4.74, 31.03], [-4.26, 4.22, 28.86], [-5.48, 3.03, 27.63], [1.11, 1.16, 26.58], [-1.44, 4.95, 37.69], [-3.12, 5.42, 35.57], [-2.63, 3.76, 34.38], [-1.42, 4.97, 33.16], [-3.08, 5.46, 31.03], [-1.42, 4.96, 28.87], [-2.59, 3.76, 27.57], [-3.16, 5.46, 26.5]], "relaxed_positions_A": [[-1.82, 3.6, 7.11], [-1.81, 5.4, 8.06], [-3.61, 5.4, 9.0], [-1.81, 3.6, 9.73], [-3.61, 3.6, 10.7], [-3.6, 5.4, 11.7], [-1.8, 3.6, 12.31], [-1.8, 5.39, 13.32], [-3.6, 5.39, 14.36], [-1.8, 3.6, 14.88], [-3.6, 3.6, 15.92], [-3.6, 5.39, 16.96], [-1.8, 3.6, 17.48], [-1.8, 5.39, 18.52], [-3.6, 5.39, 19.54], [-1.8, 3.62, 20.07], [-3.59, 3.65, 21.09], [-3.72, 5.43, 22.1], [-1.81, 3.66, 22.66], [-1.81, 5.43, 23.65], [-3.58, 5.45, 24.56], [-5.41, 3.6, 7.11], [1.78, 1.8, 8.06], [-0.02, 1.81, 9.0], [-5.41, 3.6, 9.73], [3.58, 3.6, 10.7], [-0.01, 1.8, 11.7], [-5.4, 3.6, 12.31], [-5.39, 5.39, 13.32], [0.0, 1.8, 14.36], [-5.39, 3.6, 14.88], [0.0, 0.0, 15.92], [0.0, 1.8, 16.96], [-5.39, 3.6, 17.48], [-5.39, 5.39, 18.52], [0.0, 1.82, 19.59], [-5.42, 3.6, 20.11], [-0.0, 0.06, 21.16], [-0.1, 1.84, 22.23], [-5.54, 3.66, 22.75], [1.73, 1.84, 23.75], [-0.21, 1.42, 25.0], [1.78, 3.6, 7.11], [-1.81, 1.8, 8.06], [-3.61, 1.81, 9.0], [1.78, 3.6, 9.73], [-0.02, 3.6, 10.7], [-0.01, 5.4, 11.7], [1.8, 3.6, 12.31], [-1.8, 1.8, 13.32], [0.0, 5.39, 14.36], [1.8, 3.6, 14.88], [0.0, 3.6, 15.92], [0.0, 5.39, 16.96], [1.8, 3.6, 17.48], [-1.8, 1.8, 18.52], [-3.59, 1.82, 19.53], [1.79, 3.62, 20.13], [-0.02, 3.61, 21.13], [-3.61, 1.84, 22.08], [1.67, 3.64, 22.82], [-1.9, 1.88, 23.72], [-3.67, 2.52, 24.44], [-3.48, 7.01, 37.68], [2.04, 3.88, 35.57], [-4.67, 5.81, 34.37], [-3.45, 7.02, 33.15], [2.08, 3.92, 31.02], [-3.44, 6.99, 28.94], [-4.69, 5.82, 27.74], [2.09, 3.9, 26.52], [-2.04, 1.97, 37.68], [-3.72, 2.44, 35.57], [0.37, 4.37, 34.37], [-2.02, 1.99, 33.15], [-3.68, 2.48, 31.02], [-2.04, 2.0, 28.88], [0.37, 4.39, 27.62], [-3.67, 2.44, 26.45], [0.84, 2.69, 37.68], [-0.84, 3.16, 35.57], [-0.35, 1.5, 34.37], [0.86, 2.71, 33.15], [-0.8, 3.2, 31.02], [0.85, 2.72, 28.95], [-0.36, 1.52, 27.79], [-0.77, 3.07, 26.43], [-4.2, 4.13, 37.68], [-5.88, 4.6, 35.57], [-5.39, 2.93, 34.37], [-4.17, 4.15, 33.15], [-5.83, 4.64, 31.02], [-4.16, 4.12, 28.88], [-5.36, 2.92, 27.67], [1.23, 1.05, 26.58], [-1.32, 4.85, 37.68], [-3.0, 5.32, 35.57], [-2.51, 3.65, 34.37], [-1.3, 4.87, 33.15], [-2.96, 5.36, 31.02], [-1.28, 4.84, 28.86], [-2.48, 3.67, 27.58], [-3.04, 5.38, 26.54]], "largest_force_eV_per_A": 0.077}, "run_times": ["structure search with the learned potential PET-MAD and D3 (103 atoms): 180 s on 16 vCPUs (Intel Xeon).", "r²SCAN+rVV10 potentials and edges of a bulk crystal in our DFT code (6 atoms): 4 s on 16 vCPUs (AMD EPYC).", "HSE06 band edges of a bulk crystal in our DFT code (6 atoms): 6 s on 16 vCPUs (AMD EPYC).", "r²SCAN+rVV10 relaxation of a slab in our DFT code, 5 runs (40 to 103 atoms): 53 to 1,043 s each on 16 vCPUs (AMD EPYC, Intel Xeon).", "r²SCAN+rVV10 single point of a slab in our DFT code, 5 runs (40 to 103 atoms): 25 to 228 s each on 16 vCPUs (AMD EPYC, Intel Xeon)."]}